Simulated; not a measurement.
{"formula": "Lu2GaSbO7", "space_group": "Imma", "property": "orbital make-up of the electronic states", "method": {"name": "r²SCAN, with Löwdin's projections of the states", "program": "our DFT code", "known_error": "In our tests on 61 crystals, our DFT code and VASP agreed within 0.05 eV on a centre and 1 point on a share nine times in ten, but another choice of orbitals often changes a share by 10 to 60% of itself, and typically moves a centre by 0.1 eV, or by 0.3 for an early metal's d and 0.7 for a metal's p."}, "notes": ["Our DFT code projects the states on free atoms' orbitals, made orthogonal by Löwdin's method, and our own script averages over energy, so counts and shares are approximate.", "A shell's centre is the mean energy of the middle 80% of its filled states, over all its element's atoms, and its marks are the means around their 10% and 90% points. Its count includes its share of the bonds, so a formally empty shell has one too.", "What a shell has below the lowest energy that is counted, as in the 2s bands of N, O and F, is left out, so its count can be short.", "Energies are from the valence-band top, and states are counted down to −12 eV, or −17 for Ga 4s and Sb 5s. A shell may have gaps between its marks, so its centre is a mean and needn't be a level. Weight in a distant band can pull a mark far out, and the centre too.", "The shares of the highest filled and the lowest empty state are means over any states that are degenerate with them. Those within 0.3 eV can differ, since a flatter band nearby can outweigh that state.", "The d shell of Lu is wide enough to take in part of the neighbours' states, so its weight in the filled states can be too high.", "r²SCAN puts Lu's filled 4f levels too high, so their centre is too shallow, and their share of the highest filled states can be too high.", "These states are calculated without spin–orbit coupling, which would split Lu 4f and Sb 5p.", "The remaining notes are on the crystal's structure and ground state.", "The gap in r²SCAN is typically 20 to 30% too narrow, by our tests."], "caution": "Some of these results are doubtful; see the notes after them.", "structure": {"cell": {"a": 7.075, "b": 7.208, "c": 10.073}, "sites": [["Lu", "4a", 0, 0, 0], ["Lu", "4c", 0.25, 0.25, 0.25], ["Ga", "4d", 0.25, 0.25, 0.75], ["Sb", "4b", 0, 0, 0.5], ["O", "4e", 0, 0.25, 0.1264], ["O", "4e", 0, 0.25, 0.4171], ["O", "4e", 0, 0.25, 0.8352], ["O", "16j", 0.2071, 0.0371, 0.6261]], "relaxed_in": "r²SCAN", "starting_structure": "a guess, made by putting other elements into another crystal's structure, and relaxing or resizing it with learned potentials"}, "values": {"filled_shells": {"Lu 5d": {"electrons_per_atom": 1.1, "centre_eV": -3.22, "lower_mark_eV": -5.2, "upper_mark_eV": -1.3}, "Lu 4f": {"electrons_per_atom": 14.0, "centre_eV": -2.52, "lower_mark_eV": -3.0, "upper_mark_eV": -2.0}, "Ga 4s": {"electrons_per_atom": 0.5, "centre_eV": -5.49, "lower_mark_eV": -7.6, "upper_mark_eV": -2.7}, "Ga 4p": {"electrons_per_atom": 0.7, "centre_eV": -3.62, "lower_mark_eV": -5.8, "upper_mark_eV": -1.4}, "Sb 5s": {"electrons_per_atom": 0.7, "centre_eV": -8.41, "lower_mark_eV": -9.3, "upper_mark_eV": -4.8}, "Sb 5p": {"electrons_per_atom": 1.1, "centre_eV": -5.24, "lower_mark_eV": -7.0, "upper_mark_eV": -2.7}, "O 2p": {"electrons_per_atom": 5.0, "centre_eV": -2.8, "lower_mark_eV": -5.6, "upper_mark_eV": -0.7}}, "shares_within_0.3_eV_of_the_valence_band_top_percent": {"O 2p": 91, "Lu 4f": 4, "Lu 5d": 1, "the rest": 3}, "shares_within_0.3_eV_of_the_conduction_band_bottom_percent": {"Sb 5s": 25, "O 2p": 21, "Ga 4s": 7, "Lu 5d": 2, "the rest": 45}, "shares_of_the_highest_filled_state_percent": {"O 2p": 93, "Lu 4f": 5, "the rest": 2}, "shares_of_the_lowest_empty_state_percent": {"Sb 5s": 24, "O 2p": 17, "Ga 4s": 8, "Lu 5d": 2, "the rest": 50}}, "ground_state": {"method": "r²SCAN", "program": "our DFT code", "energy_above_hull_meV_per_atom": 12, "magnetic_order": "none"}, "notes_on_the_results": {"notes": ["The rest of the states lies in shells that aren't named, such as most elements' outer s, or in no orbital, as between the atoms. At the conduction-band bottom it is so large that the named shells are a poor description. Most metals' empty p shells aren't projected on, so their neighbours' counts and shares take in part of that weight."]}, "run_times": {"this_property": ["Our DFT code, r²SCAN single point with density of states (22 atoms, 5×5×5 k-mesh, 10×10×10 k-mesh for the density of states): 75 s on 16 vCPUs (Intel Xeon)."]}}